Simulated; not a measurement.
{"series": "Thermal ALD on Mo(321) with HCOOH", "what_changes": "the metal's precursor", "about": "These values are gathered from the members' own records, and the series may have further members that aren't given here. A pair of members is compared in the methods that have both. The methods disagree on it if two put it in opposite orders, each by more than any stated margin, and it's otherwise too close to tell if one is within that margin. Signs are counted likewise. A percentage is null where the mean size is within the margin. Agreement between methods doesn't show that they're right.", "quantities": [{"quantity": "the lowest temperature at which the film grows, limited or not, in K", "methods_and_checks": ["Our own mean-field simulations of thermal ALD on one face of the film, every 25 °C from 50 to 650 °C, with rate constants from plane-wave DFT: rev-vdW-DF2's structures and vibrations, and each functional's single points. Doses are 10 Pa of the precursor for 2 s and 100 Pa of each co-reactant for 10 s. optB88-vdW is close kin to rev-vdW-DF2, and RPBE has no dispersion, which can give a molecule a false barrier to landing. The model has only the film's own surface and buries free carbon only where a quantity says so, so it can miss the decomposition that ends a real window. It assumes that by-products never return, so that an uphill cycle can run, that a dose of Si or B limits itself, and that just one layer of a compound film can react in a cycle, and mixes freely. It also assumes that H and a co-reactant's own species don't crowd the precursor's, though in DFT's layers they do. Many windows rest on that, so a note gives rev-vdW-DF2's value with shared crowding where it differs. Each cycle has its own list of steps, whose choice can change a carbon-bearing precursor's growth hundreds of times, and decide whether there is any. A full layer can jam, since a step's products need their whole size in it, which can give a false lack of growth. Growth can be very sensitive to those sizes: making one residue 7% smaller cut one cycle's a hundredfold, and giving fragments that differ only in H their own sizes, in place of one, moved some onsets by over 200 K, in several functionals alike. Growth counts as the film's where it's near its composition, the precursor doesn't go on depositing with its residues, and no one foreign solid stays favoured, with over one atom a nm² of its foreign elements on the face, through all the doses (in unlimited growth, the precursor's) of the last cycle, or of most of the last ones where they swing. One usually is after some dose, so a real film may be impure. Growth doesn't count as self-limited where a longer dose of the precursor, or of a co-reactant with Al or Zn, was found to raise the deposit steeply, to several layers. All four functionals put every checked deposition from a halide, a carbonyl or RuO4 too far uphill, by about half of its enthalpy's mean size, so a lack of growth, or etching, may be false even where they agree. This model missed our pass mark against published processes (70% of each outcome right, and temperatures within 50 K, better than guessing their median and 75% in order). So did an earlier version, whose cases guided its changes. It ran at its own doses, on flat faces, and is fitted to no case, but wasn't built blind to any. Growth counted, self-limited or not, at any temperature that the paper tried, unless one foreign solid stayed favoured. The figures are rev-vdW-DF2's. Its new cases are too few for a pass. Of 6 processes that grew the metal, it grew it in 3, but all of those are just old cases with one more dose. In 6 that grew an oxide or a nitride, it grew no metal, but nothing else either. For 7 precursors, its temperatures of decomposition were a mean 219 K from the published ones (42% of the absolute temperature; +162 K with its sign), or 120 K (23%; +40 K) if their carbon can become graphite, against 85 K for guessing their median. Many of the published ones are only upper bounds, and one is disputed. On the old cases, which are no test of the changes, it grew the metal in 19 of the 24 that did (RPBE in 4, and rev-vdW-DF2 in 2 if every adsorbate crowds every other), and wrongly in 3 of the 11 that didn't. It was off by 78 K (16%; +58 K) in 18 lowest reported temperatures of growth, against 47 K for guessing, and by 267 K (50%; +255 K) in 8 of decomposition, or 126 K (24%; +37 K) with graphite, against 86 K. Temperatures outside 50 to 650 °C count as those ends, and without graphite 9 of the 15 precursors didn't decompose below 650 °C. Most of the processes that grew the metal burn the ligands of Ru, Rh or Ir, and none confirms the model's growth from a chloride, or of a silicide or an aluminide. The model also missed our pass mark on published processes for Co, Cu, Ni, Pt, W and four nitrides, with no silicide or aluminide among them. They were listed beforehand, but the model was then changed after runs on closely related cycles, and a few weren't calculated. In rev-vdW-DF2 it grew the metal in 13 of 15 that did (7 if every adsorbate crowds every other, and 4 in RPBE), though two of those were only a Cu precursor's own decomposition. The count stayed at 13 until more of nitrogen's steps were added, which made it 14, but that came after these results had been seen, so the gain is no test. It grew the metal in just 2 of 12 more that had been set aside as poorer tests. It grew a conducting nitride in 2 of 10 that did, and only from 450 °C. Of 28 that gave an oxide, another nitride or nothing, it wrongly grew the conductor in 11 (4 with that crowding), and nothing in 14. With O₂ or O₃ as the only co-reactant, all 12 processes of Co, Cu, Ni and W really gave oxides, but it gave the metal in 7. It was off by a mean 122 K (23% of the absolute temperature; +89 K with its sign) in 11 lowest reported temperatures of growth, most of all on the nitrides, against 79 K for guessing their median. In 11 temperatures of decomposition, many only bounds and none on Cu or Ni, it was off by 264 K (51%; +264 K), or 135 K (26%; +84 K) with graphite, against 66 K. Those figures count as 650 °C the 2 that didn't grow below that, and the 7 that didn't decompose (1 with graphite)."], "members": [{"member": "Mo((CH3)3CN)2(N(CH3)2)2", "note": "None up to 923 K in RPBE. With shared crowding, none. The cycles already deposit from 573 K in rev-vdW-DF2 (solid MoO2), 598 K in r²SCAN+rVV10 (solid MoO2) and 598 K in optB88-vdW (solid MoO2), and only the favouring of that solid keeps this from counting. How much of it would form wasn't calculated. At 400 °C rev-vdW-DF2 favours solid MoC after Mo((CH3)3CN)2(N(CH3)2)2, by 0.27 eV an atom; and MoO2 after HCOOH, by 0.60 eV an atom. The model keeps such atoms on top, for another dose to remove, so a real film may be less pure, or that solid. In the model all sites are alike, and each fragment and top has the best place that was found, so on this face every site can act as the step's edge, and the terraces have no paths of their own. The precursor's carbon has no sink in the model's main runs, so any that stays shuts the face, and limits the growth by assumption. A lack of deposition by the precursor alone, or a window's upper end, is therefore no sign that it's stable. In the other limit, if its carbon can also become graphite with no barrier, which may be too easy, the precursor alone first goes on depositing at 325 °C in rev-vdW-DF2. Only bare C atoms and chains become graphite, so any other fragments can jam the face, and delay that by over 100 K. Near or below the simulated amounts of C* and O*, DFT's layers rebuild the face or react, so their saturation is unsure, and a real face may go on reacting.", "r²SCAN+rVV10": 673.0}, {"member": "Mo(C6H6)2", "note": "None up to 923 K in RPBE. With shared crowding, none. How much of it would form wasn't calculated. At 375 °C rev-vdW-DF2 favours solid C after Mo(C6H6)2, by 0.42 eV an atom; and MoO2 after HCOOH, by 0.59 eV an atom. The model keeps such atoms on top, for another dose to remove, so a real film may be less pure, or that solid. In the model all sites are alike, and each fragment and top has the best place that was found, so on this face every site can act as the step's edge, and the terraces have no paths of their own. As the precursor lands, a ligand already lets go of much of its hold on the metal, so its binding includes that, and its first barriers aren't those of the whole molecule. Whether a search finds such a form is partly chance, and can make similar precursors' binding differ by over 2 eV. The precursor's carbon has no sink in the model's main runs, so any that stays shuts the face, and limits the growth by assumption. A lack of deposition by the precursor alone, or a window's upper end, is therefore no sign that it's stable. In the other limit, if its carbon can also become graphite with no barrier, which may be too easy, the precursor alone first goes on depositing at 150 °C in rev-vdW-DF2. Only bare C atoms and chains become graphite, so any other fragments can jam the face, and delay that by over 100 K. At 325 °C in rev-vdW-DF2; 400 °C in RPBE, where no growth is given, Mo starts to deposit within 200 more cycles, though perhaps not as the pure film. A functional was run so long at one temperature at most, so growth may start late at others too. Such swings need the model's uniform layer, and may not be real. Near or below the simulated amounts of C* and O*, DFT's layers rebuild the face or react, so their saturation is unsure, and a real face may go on reacting."}, {"member": "Mo(CH2CHCH2)Cp(CO)2", "note": "With shared crowding, none. The cycles already deposit from 598 K in r²SCAN+rVV10 (solid MoO2), and only the favouring of that solid keeps this from counting. How much of it would form wasn't calculated. At 375 °C rev-vdW-DF2 favours solid C after Mo(CH2CHCH2)Cp(CO)2, by 0.56 eV an atom; and MoO2 after HCOOH, by 0.59 eV an atom. The model keeps such atoms on top, for another dose to remove, so a real film may be less pure, or that solid. In the model all sites are alike, and each fragment and top has the best place that was found, so on this face every site can act as the step's edge, and the terraces have no paths of their own. As the precursor lands, a ligand already lets go of much of its hold on the metal, so its binding includes that, and its first barriers aren't those of the whole molecule. Whether a search finds such a form is partly chance, and can make similar precursors' binding differ by over 2 eV. The precursor's carbon has no sink in the model's main runs, so any that stays shuts the face, and limits the growth by assumption. A lack of deposition by the precursor alone, or a window's upper end, is therefore no sign that it's stable. In the other limit, if its carbon can also become graphite with no barrier, which may be too easy, the precursor alone first goes on depositing at 150 °C in rev-vdW-DF2. Only bare C atoms and chains become graphite, so any other fragments can jam the face, and delay that by over 100 K. At 325 °C in optB88-vdW, where no growth is given, Mo starts to deposit within 200 more cycles, though perhaps not as the pure film. A functional was run so long at one temperature at most, so growth may start late at others too. Near or below the simulated amounts of C* and O*, DFT's layers rebuild the face or react, so their saturation is unsure, and a real face may go on reacting.", "rev-vdW-DF2": 598.0, "RPBE": 698.0}, {"member": "Mo(CO)6", "note": "None up to 923 K in rev-vdW-DF2, r²SCAN+rVV10, optB88-vdW and RPBE. With shared crowding, 573 K. How much of it would form wasn't calculated. In the model all sites are alike, and each fragment and top has the best place that was found, so on this face every site can act as the step's edge, and the terraces have no paths of their own. The precursor's carbon has no sink in the model's main runs, so any that stays shuts the face, and limits the growth by assumption. A lack of deposition by the precursor alone, or a window's upper end, is therefore no sign that it's stable. In the other limit, if its carbon can also become graphite with no barrier, which may be too easy, the precursor alone first goes on depositing at 100 °C in rev-vdW-DF2. Only bare C atoms and chains become graphite, so any other fragments can jam the face, and delay that by over 100 K. Only thresholds tell the two apart, so it may still rise in step with the dose. Near or below the simulated amounts of C* and O*, DFT's layers rebuild the face or react, so their saturation is unsure, and a real face may go on reacting."}, {"member": "Mo(N(CH3)2)4", "note": "With shared crowding, none. The cycles already deposit from 573 K in rev-vdW-DF2 (solid MoO2), 548 K in r²SCAN+rVV10 (solid MoO2) and 573 K in optB88-vdW (solid MoO2), and only the favouring of that solid keeps this from counting. How much of it would form wasn't calculated. At 375 °C rev-vdW-DF2 favours solid MoC after Mo(N(CH3)2)4, by 0.31 eV an atom; and MoO2 after HCOOH, by 0.59 eV an atom. The model keeps such atoms on top, for another dose to remove, so a real film may be less pure, or that solid. In the model all sites are alike, and each fragment and top has the best place that was found, so on this face every site can act as the step's edge, and the terraces have no paths of their own. The precursor's carbon has no sink in the model's main runs, so any that stays shuts the face, and limits the growth by assumption. A lack of deposition by the precursor alone, or a window's upper end, is therefore no sign that it's stable. In the other limit, if its carbon can also become graphite with no barrier, which may be too easy, the precursor alone first goes on depositing at 300 °C in rev-vdW-DF2. Only bare C atoms and chains become graphite, so any other fragments can jam the face, and delay that by over 100 K. Near or below the simulated amounts of C* and O*, DFT's layers rebuild the face or react, so their saturation is unsure, and a real face may go on reacting.", "r²SCAN+rVV10": 673.0, "RPBE": 798.0}, {"member": "Mo(PhEt)2", "note": "None up to 923 K in optB88-vdW and RPBE. With shared crowding, none. How much of it would form wasn't calculated. At 375 °C rev-vdW-DF2 favours solid MoC after Mo(PhEt)2, by 0.31 eV an atom; and MoO2 after HCOOH, by 0.59 eV an atom. The model keeps such atoms on top, for another dose to remove, so a real film may be less pure, or that solid. In the model all sites are alike, and each fragment and top has the best place that was found, so on this face every site can act as the step's edge, and the terraces have no paths of their own. As the precursor lands, a ligand already lets go of much of its hold on the metal, so its binding includes that, and its first barriers aren't those of the whole molecule. Whether a search finds such a form is partly chance, and can make similar precursors' binding differ by over 2 eV. The precursor's carbon has no sink in the model's main runs, so any that stays shuts the face, and limits the growth by assumption. A lack of deposition by the precursor alone, or a window's upper end, is therefore no sign that it's stable. Only bare C atoms and chains become graphite, so any other fragments can jam the face, and delay that by over 100 K. At 350 °C in optB88-vdW, where no growth is given, Mo starts to deposit within 200 more cycles, though perhaps not as the pure film. A functional was run so long at one temperature at most, so growth may start late at others too. Near or below the simulated amounts of C* and O*, DFT's layers rebuild the face or react, so their saturation is unsure, and a real face may go on reacting."}, {"member": "MoCl4", "note": "None up to 923 K in rev-vdW-DF2, r²SCAN+rVV10, optB88-vdW and RPBE. In the model all sites are alike, and each fragment and top has the best place that was found, so on this face every site can act as the step's edge, and the terraces have no paths of their own. At 375 to 400 °C in r²SCAN+rVV10 the cycles don't settle, but swing, and their mean is given. Such swings need the model's uniform layer, and may not be real."}, {"member": "MoCl5", "note": "None up to 923 K in rev-vdW-DF2, r²SCAN+rVV10, optB88-vdW and RPBE. In the model all sites are alike, and each fragment and top has the best place that was found, so on this face every site can act as the step's edge, and the terraces have no paths of their own."}, {"member": "MoCp(CO)2(NO)", "note": "With shared crowding, none. How much of it would form wasn't calculated. In the model all sites are alike, and each fragment and top has the best place that was found, so on this face every site can act as the step's edge, and the terraces have no paths of their own. The precursor's carbon has no sink in the model's main runs, so any that stays shuts the face, and limits the growth by assumption. A lack of deposition by the precursor alone, or a window's upper end, is therefore no sign that it's stable. In the other limit, if its carbon can also become graphite with no barrier, which may be too easy, the precursor alone first goes on depositing at 525 °C in rev-vdW-DF2. Only bare C atoms and chains become graphite, so any other fragments can jam the face, and delay that by over 100 K. Near or below the simulated amounts of C*, DFT's layers rebuild the face or react, so their saturation is unsure, and a real face may go on reacting.", "rev-vdW-DF2": 698.0, "r²SCAN+rVV10": 698.0, "optB88-vdW": 673.0, "RPBE": 723.0}, {"member": "MoF6", "note": "None up to 923 K in rev-vdW-DF2, r²SCAN+rVV10, optB88-vdW and RPBE. In the model all sites are alike, and each fragment and top has the best place that was found, so on this face every site can act as the step's edge, and the terraces have no paths of their own."}, {"member": "MoH2Cp2", "note": "With shared crowding, none. At 400 °C rev-vdW-DF2 favours solid C after MoH2Cp2, by 0.63 eV an atom; and MoO2 after HCOOH, by 0.60 eV an atom. The model keeps such atoms on top, for another dose to remove, so a real film may be less pure, or that solid. In the model all sites are alike, and each fragment and top has the best place that was found, so on this face every site can act as the step's edge, and the terraces have no paths of their own. As the precursor lands, a ligand already lets go of much of its hold on the metal, so its binding includes that, and its first barriers aren't those of the whole molecule. Whether a search finds such a form is partly chance, and can make similar precursors' binding differ by over 2 eV. The precursor's carbon has no sink in the model's main runs, so any that stays shuts the face, and limits the growth by assumption. A lack of deposition by the precursor alone, or a window's upper end, is therefore no sign that it's stable. In the other limit, if its carbon can also become graphite with no barrier, which may be too easy, the precursor alone first goes on depositing at 150 °C in rev-vdW-DF2. Only bare C atoms and chains become graphite, so any other fragments can jam the face, and delay that by over 100 K. At 375 °C in r²SCAN+rVV10, where no growth is given, Mo starts to deposit within 200 more cycles, though perhaps not as the pure film. A functional was run so long at one temperature at most, so growth may start late at others too. Near or below the simulated amounts of C* and O*, DFT's layers rebuild the face or react, so their saturation is unsure, and a real face may go on reacting.", "r²SCAN+rVV10": 673.0, "optB88-vdW": 673.0, "RPBE": 798.0}, {"member": "MoO2(acac)2", "note": "None up to 923 K in rev-vdW-DF2, r²SCAN+rVV10 and optB88-vdW. In the model all sites are alike, and each fragment and top has the best place that was found, so on this face every site can act as the step's edge, and the terraces have no paths of their own. As the precursor lands, a ligand already lets go of much of its hold on the metal, so its binding includes that, and its first barriers aren't those of the whole molecule. Whether a search finds such a form is partly chance, and can make similar precursors' binding differ by over 2 eV. The precursor's carbon has no sink in the model's main runs, so any that stays shuts the face, and limits the growth by assumption. A lack of deposition by the precursor alone, or a window's upper end, is therefore no sign that it's stable. In the other limit, if its carbon can also become graphite with no barrier, which may be too easy, the precursor alone first goes on depositing at 500 °C in rev-vdW-DF2. Only bare C atoms and chains become graphite, so any other fragments can jam the face, and delay that by over 100 K. Near or below the simulated amounts of C* and O*, DFT's layers rebuild the face or react, so their saturation is unsure, and a real face may go on reacting.", "RPBE": 773.0}, {"member": "MoO2Br2", "note": "None up to 923 K in rev-vdW-DF2, r²SCAN+rVV10, optB88-vdW and RPBE. In the model all sites are alike, and each fragment and top has the best place that was found, so on this face every site can act as the step's edge, and the terraces have no paths of their own. Near or below the simulated amounts of O*, DFT's layers rebuild the face or react, so their saturation is unsure, and a real face may go on reacting."}, {"member": "MoO2Cl2", "note": "None up to 923 K in rev-vdW-DF2, r²SCAN+rVV10, optB88-vdW and RPBE. In the model all sites are alike, and each fragment and top has the best place that was found, so on this face every site can act as the step's edge, and the terraces have no paths of their own. Near or below the simulated amounts of O*, DFT's layers rebuild the face or react, so their saturation is unsure, and a real face may go on reacting."}, {"member": "MoO2I2", "note": "None up to 923 K in rev-vdW-DF2, r²SCAN+rVV10, optB88-vdW and RPBE. In RPBE it may lie at a temperature above 673 K whose equations couldn't be integrated. In the model all sites are alike, and each fragment and top has the best place that was found, so on this face every site can act as the step's edge, and the terraces have no paths of their own. MoO3 leaves as fast as its vapour pressure in the model allows at 650 °C in rev-vdW-DF2. That rate is an upper bound, and the pressure can be several powers of ten off, so any etching, onset or end of growth there is unsure. In rev-vdW-DF2 MoO2I2's dose is over 10,000 times its vapour pressure at 50 to 75 °C, so it would probably just condense there. The model doesn't let it, so any growth there may be false. Near or below the simulated amounts of O*, DFT's layers rebuild the face or react, so their saturation is unsure, and a real face may go on reacting."}, {"member": "MoOCl4", "note": "None up to 923 K in rev-vdW-DF2, r²SCAN+rVV10, optB88-vdW and RPBE. In the model all sites are alike, and each fragment and top has the best place that was found, so on this face every site can act as the step's edge, and the terraces have no paths of their own. Up to 400 °C the film is etched as MoOCl3 in only some functionals (225 to 400 °C in RPBE), so that may be their error. Up to 400 °C the film is etched as MoO2Cl2 in only some functionals (200 °C in RPBE), so that may be their error. Near or below the simulated amounts of O*, DFT's layers rebuild the face or react, so their saturation is unsure, and a real face may go on reacting."}]}, {"quantity": "the lowest temperature at which the precursor by itself goes on depositing its metal, or a carbide, nitride, oxide or phosphide of it, in K", "methods_and_checks": ["Our own mean-field simulations of thermal ALD on one face of the film, every 25 °C from 50 to 650 °C, with rate constants from plane-wave DFT: rev-vdW-DF2's structures and vibrations, and each functional's single points. Doses are 10 Pa of the precursor for 2 s and 100 Pa of each co-reactant for 10 s. optB88-vdW is close kin to rev-vdW-DF2, and RPBE has no dispersion, which can give a molecule a false barrier to landing. The model has only the film's own surface and buries free carbon only where a quantity says so, so it can miss the decomposition that ends a real window. It assumes that by-products never return, so that an uphill cycle can run, that a dose of Si or B limits itself, and that just one layer of a compound film can react in a cycle, and mixes freely. It also assumes that H and a co-reactant's own species don't crowd the precursor's, though in DFT's layers they do. Many windows rest on that, so a note gives rev-vdW-DF2's value with shared crowding where it differs. Each cycle has its own list of steps, whose choice can change a carbon-bearing precursor's growth hundreds of times, and decide whether there is any. A full layer can jam, since a step's products need their whole size in it, which can give a false lack of growth. Growth can be very sensitive to those sizes: making one residue 7% smaller cut one cycle's a hundredfold, and giving fragments that differ only in H their own sizes, in place of one, moved some onsets by over 200 K, in several functionals alike. Growth counts as the film's where it's near its composition, the precursor doesn't go on depositing with its residues, and no one foreign solid stays favoured, with over one atom a nm² of its foreign elements on the face, through all the doses (in unlimited growth, the precursor's) of the last cycle, or of most of the last ones where they swing. One usually is after some dose, so a real film may be impure. Growth doesn't count as self-limited where a longer dose of the precursor, or of a co-reactant with Al or Zn, was found to raise the deposit steeply, to several layers. All four functionals put every checked deposition from a halide, a carbonyl or RuO4 too far uphill, by about half of its enthalpy's mean size, so a lack of growth, or etching, may be false even where they agree. This model missed our pass mark against published processes (70% of each outcome right, and temperatures within 50 K, better than guessing their median and 75% in order). So did an earlier version, whose cases guided its changes. It ran at its own doses, on flat faces, and is fitted to no case, but wasn't built blind to any. Growth counted, self-limited or not, at any temperature that the paper tried, unless one foreign solid stayed favoured. The figures are rev-vdW-DF2's. Its new cases are too few for a pass. Of 6 processes that grew the metal, it grew it in 3, but all of those are just old cases with one more dose. In 6 that grew an oxide or a nitride, it grew no metal, but nothing else either. For 7 precursors, its temperatures of decomposition were a mean 219 K from the published ones (42% of the absolute temperature; +162 K with its sign), or 120 K (23%; +40 K) if their carbon can become graphite, against 85 K for guessing their median. Many of the published ones are only upper bounds, and one is disputed. On the old cases, which are no test of the changes, it grew the metal in 19 of the 24 that did (RPBE in 4, and rev-vdW-DF2 in 2 if every adsorbate crowds every other), and wrongly in 3 of the 11 that didn't. It was off by 78 K (16%; +58 K) in 18 lowest reported temperatures of growth, against 47 K for guessing, and by 267 K (50%; +255 K) in 8 of decomposition, or 126 K (24%; +37 K) with graphite, against 86 K. Temperatures outside 50 to 650 °C count as those ends, and without graphite 9 of the 15 precursors didn't decompose below 650 °C. Most of the processes that grew the metal burn the ligands of Ru, Rh or Ir, and none confirms the model's growth from a chloride, or of a silicide or an aluminide. The model also missed our pass mark on published processes for Co, Cu, Ni, Pt, W and four nitrides, with no silicide or aluminide among them. They were listed beforehand, but the model was then changed after runs on closely related cycles, and a few weren't calculated. In rev-vdW-DF2 it grew the metal in 13 of 15 that did (7 if every adsorbate crowds every other, and 4 in RPBE), though two of those were only a Cu precursor's own decomposition. The count stayed at 13 until more of nitrogen's steps were added, which made it 14, but that came after these results had been seen, so the gain is no test. It grew the metal in just 2 of 12 more that had been set aside as poorer tests. It grew a conducting nitride in 2 of 10 that did, and only from 450 °C. Of 28 that gave an oxide, another nitride or nothing, it wrongly grew the conductor in 11 (4 with that crowding), and nothing in 14. With O₂ or O₃ as the only co-reactant, all 12 processes of Co, Cu, Ni and W really gave oxides, but it gave the metal in 7. It was off by a mean 122 K (23% of the absolute temperature; +89 K with its sign) in 11 lowest reported temperatures of growth, most of all on the nitrides, against 79 K for guessing their median. In 11 temperatures of decomposition, many only bounds and none on Cu or Ni, it was off by 264 K (51%; +264 K), or 135 K (26%; +84 K) with graphite, against 66 K. Those figures count as 650 °C the 2 that didn't grow below that, and the 7 that didn't decompose (1 with graphite)."], "members": [{"member": "Mo((CH3)3CN)2(N(CH3)2)2", "note": "No temperature can be given in rev-vdW-DF2, r²SCAN+rVV10, optB88-vdW and RPBE. In the model all sites are alike, and each fragment and top has the best place that was found, so on this face every site can act as the step's edge, and the terraces have no paths of their own. The precursor's carbon has no sink in the model's main runs, so any that stays shuts the face, and limits the growth by assumption. A lack of deposition by the precursor alone, or a window's upper end, is therefore no sign that it's stable. In the other limit, if its carbon can also become graphite with no barrier, which may be too easy, the precursor alone first goes on depositing at 325 °C in rev-vdW-DF2. Only bare C atoms and chains become graphite, so any other fragments can jam the face, and delay that by over 100 K. Near or below the simulated amounts of C*, DFT's layers rebuild the face or react, so their saturation is unsure, and a real face may go on reacting."}, {"member": "Mo(C6H6)2", "note": "No temperature can be given in rev-vdW-DF2 and r²SCAN+rVV10. In the model all sites are alike, and each fragment and top has the best place that was found, so on this face every site can act as the step's edge, and the terraces have no paths of their own. As the precursor lands, a ligand already lets go of much of its hold on the metal, so its binding includes that, and its first barriers aren't those of the whole molecule. Whether a search finds such a form is partly chance, and can make similar precursors' binding differ by over 2 eV. The precursor's carbon has no sink in the model's main runs, so any that stays shuts the face, and limits the growth by assumption. A lack of deposition by the precursor alone, or a window's upper end, is therefore no sign that it's stable. In the other limit, if its carbon can also become graphite with no barrier, which may be too easy, the precursor alone first goes on depositing at 150 °C in rev-vdW-DF2. Only bare C atoms and chains become graphite, so any other fragments can jam the face, and delay that by over 100 K. Near or below the simulated amounts of C*, DFT's layers rebuild the face or react, so their saturation is unsure, and a real face may go on reacting."}, {"member": "Mo(CH2CHCH2)Cp(CO)2", "note": "No temperature can be given in rev-vdW-DF2, r²SCAN+rVV10, optB88-vdW and RPBE. In the model all sites are alike, and each fragment and top has the best place that was found, so on this face every site can act as the step's edge, and the terraces have no paths of their own. As the precursor lands, a ligand already lets go of much of its hold on the metal, so its binding includes that, and its first barriers aren't those of the whole molecule. Whether a search finds such a form is partly chance, and can make similar precursors' binding differ by over 2 eV. The precursor's carbon has no sink in the model's main runs, so any that stays shuts the face, and limits the growth by assumption. A lack of deposition by the precursor alone, or a window's upper end, is therefore no sign that it's stable. In the other limit, if its carbon can also become graphite with no barrier, which may be too easy, the precursor alone first goes on depositing at 150 °C in rev-vdW-DF2. Only bare C atoms and chains become graphite, so any other fragments can jam the face, and delay that by over 100 K. Near or below the simulated amounts of C* and O*, DFT's layers rebuild the face or react, so their saturation is unsure, and a real face may go on reacting."}, {"member": "Mo(CO)6", "note": "Perhaps lower in RPBE. In the model all sites are alike, and each fragment and top has the best place that was found, so on this face every site can act as the step's edge, and the terraces have no paths of their own. The precursor's carbon has no sink in the model's main runs, so any that stays shuts the face, and limits the growth by assumption. A lack of deposition by the precursor alone, or a window's upper end, is therefore no sign that it's stable. In the other limit, if its carbon can also become graphite with no barrier, which may be too easy, the precursor alone first goes on depositing at 100 °C in rev-vdW-DF2. Only bare C atoms and chains become graphite, so any other fragments can jam the face, and delay that by over 100 K. Near or below the simulated amounts of C* and O*, DFT's layers rebuild the face or react, so their saturation is unsure, and a real face may go on reacting.", "RPBE": 323.0}, {"member": "Mo(N(CH3)2)4", "note": "No temperature can be given in rev-vdW-DF2, r²SCAN+rVV10, optB88-vdW and RPBE. With shared crowding, 323 K. In the model all sites are alike, and each fragment and top has the best place that was found, so on this face every site can act as the step's edge, and the terraces have no paths of their own. The precursor's carbon has no sink in the model's main runs, so any that stays shuts the face, and limits the growth by assumption. A lack of deposition by the precursor alone, or a window's upper end, is therefore no sign that it's stable. In the other limit, if its carbon can also become graphite with no barrier, which may be too easy, the precursor alone first goes on depositing at 300 °C in rev-vdW-DF2. Only bare C atoms and chains become graphite, so any other fragments can jam the face, and delay that by over 100 K. Near or below the simulated amounts of C*, DFT's layers rebuild the face or react, so their saturation is unsure, and a real face may go on reacting."}, {"member": "Mo(PhEt)2", "note": "No temperature can be given in rev-vdW-DF2 and r²SCAN+rVV10. Perhaps lower in RPBE. In the model all sites are alike, and each fragment and top has the best place that was found, so on this face every site can act as the step's edge, and the terraces have no paths of their own. As the precursor lands, a ligand already lets go of much of its hold on the metal, so its binding includes that, and its first barriers aren't those of the whole molecule. Whether a search finds such a form is partly chance, and can make similar precursors' binding differ by over 2 eV. The precursor's carbon has no sink in the model's main runs, so any that stays shuts the face, and limits the growth by assumption. A lack of deposition by the precursor alone, or a window's upper end, is therefore no sign that it's stable. Only bare C atoms and chains become graphite, so any other fragments can jam the face, and delay that by over 100 K. Near or below the simulated amounts of C*, DFT's layers rebuild the face or react, so their saturation is unsure, and a real face may go on reacting.", "RPBE": 323.0}, {"member": "MoCl4", "note": "None up to 923 K in rev-vdW-DF2, r²SCAN+rVV10, optB88-vdW and RPBE. In the model all sites are alike, and each fragment and top has the best place that was found, so on this face every site can act as the step's edge, and the terraces have no paths of their own."}, {"member": "MoCl5", "note": "None up to 923 K in rev-vdW-DF2, r²SCAN+rVV10, optB88-vdW and RPBE. In the model all sites are alike, and each fragment and top has the best place that was found, so on this face every site can act as the step's edge, and the terraces have no paths of their own."}, {"member": "MoCp(CO)2(NO)", "note": "No temperature can be given in rev-vdW-DF2, r²SCAN+rVV10, optB88-vdW and RPBE. In the model all sites are alike, and each fragment and top has the best place that was found, so on this face every site can act as the step's edge, and the terraces have no paths of their own. The precursor's carbon has no sink in the model's main runs, so any that stays shuts the face, and limits the growth by assumption. A lack of deposition by the precursor alone, or a window's upper end, is therefore no sign that it's stable. In the other limit, if its carbon can also become graphite with no barrier, which may be too easy, the precursor alone first goes on depositing at 525 °C in rev-vdW-DF2. Only bare C atoms and chains become graphite, so any other fragments can jam the face, and delay that by over 100 K. Near or below the simulated amounts of C*, DFT's layers rebuild the face or react, so their saturation is unsure, and a real face may go on reacting."}, {"member": "MoF6", "note": "None up to 923 K in rev-vdW-DF2, r²SCAN+rVV10, optB88-vdW and RPBE. In the model all sites are alike, and each fragment and top has the best place that was found, so on this face every site can act as the step's edge, and the terraces have no paths of their own."}, {"member": "MoH2Cp2", "note": "No temperature can be given in rev-vdW-DF2, r²SCAN+rVV10, optB88-vdW and RPBE. In the model all sites are alike, and each fragment and top has the best place that was found, so on this face every site can act as the step's edge, and the terraces have no paths of their own. As the precursor lands, a ligand already lets go of much of its hold on the metal, so its binding includes that, and its first barriers aren't those of the whole molecule. Whether a search finds such a form is partly chance, and can make similar precursors' binding differ by over 2 eV. The precursor's carbon has no sink in the model's main runs, so any that stays shuts the face, and limits the growth by assumption. A lack of deposition by the precursor alone, or a window's upper end, is therefore no sign that it's stable. In the other limit, if its carbon can also become graphite with no barrier, which may be too easy, the precursor alone first goes on depositing at 150 °C in rev-vdW-DF2. Only bare C atoms and chains become graphite, so any other fragments can jam the face, and delay that by over 100 K. Near or below the simulated amounts of C*, DFT's layers rebuild the face or react, so their saturation is unsure, and a real face may go on reacting."}, {"member": "MoO2(acac)2", "note": "No temperature can be given in rev-vdW-DF2, r²SCAN+rVV10, optB88-vdW and RPBE. In the model all sites are alike, and each fragment and top has the best place that was found, so on this face every site can act as the step's edge, and the terraces have no paths of their own. As the precursor lands, a ligand already lets go of much of its hold on the metal, so its binding includes that, and its first barriers aren't those of the whole molecule. Whether a search finds such a form is partly chance, and can make similar precursors' binding differ by over 2 eV. The precursor's carbon has no sink in the model's main runs, so any that stays shuts the face, and limits the growth by assumption. A lack of deposition by the precursor alone, or a window's upper end, is therefore no sign that it's stable. In the other limit, if its carbon can also become graphite with no barrier, which may be too easy, the precursor alone first goes on depositing at 500 °C in rev-vdW-DF2. Only bare C atoms and chains become graphite, so any other fragments can jam the face, and delay that by over 100 K. Near or below the simulated amounts of C* and O*, DFT's layers rebuild the face or react, so their saturation is unsure, and a real face may go on reacting."}, {"member": "MoO2Br2", "note": "None up to 923 K in rev-vdW-DF2, r²SCAN+rVV10, optB88-vdW and RPBE. In the model all sites are alike, and each fragment and top has the best place that was found, so on this face every site can act as the step's edge, and the terraces have no paths of their own. Near or below the simulated amounts of O*, DFT's layers rebuild the face or react, so their saturation is unsure, and a real face may go on reacting."}, {"member": "MoO2Cl2", "note": "None up to 923 K in rev-vdW-DF2, r²SCAN+rVV10, optB88-vdW and RPBE. In the model all sites are alike, and each fragment and top has the best place that was found, so on this face every site can act as the step's edge, and the terraces have no paths of their own. Near or below the simulated amounts of O*, DFT's layers rebuild the face or react, so their saturation is unsure, and a real face may go on reacting."}, {"member": "MoO2I2", "note": "None up to 923 K in r²SCAN+rVV10 and RPBE. In RPBE it may lie at a temperature above 673 K whose equations couldn't be integrated. In the model all sites are alike, and each fragment and top has the best place that was found, so on this face every site can act as the step's edge, and the terraces have no paths of their own. MoO3 leaves as fast as its vapour pressure in the model allows at 650 °C in rev-vdW-DF2. That rate is an upper bound, and the pressure can be several powers of ten off, so any etching, onset or end of growth there is unsure. In rev-vdW-DF2 MoO2I2's dose is over 10,000 times its vapour pressure at 50 to 75 °C, so it would probably just condense there. The model doesn't let it, so any growth there may be false. Near or below the simulated amounts of O*, DFT's layers rebuild the face or react, so their saturation is unsure, and a real face may go on reacting."}, {"member": "MoOCl4", "note": "None up to 923 K in rev-vdW-DF2, r²SCAN+rVV10, optB88-vdW and RPBE. In the model all sites are alike, and each fragment and top has the best place that was found, so on this face every site can act as the step's edge, and the terraces have no paths of their own. Near or below the simulated amounts of O*, DFT's layers rebuild the face or react, so their saturation is unsure, and a real face may go on reacting."}]}, {"quantity": "the lowest temperature at which one dose of the precursor by itself leaves a C atom a nm² in broken ligands, in K", "methods_and_checks": ["Our own mean-field simulations of thermal ALD on one face of the film, every 25 °C from 50 to 650 °C, with rate constants from plane-wave DFT: rev-vdW-DF2's structures and vibrations, and each functional's single points. Doses are 10 Pa of the precursor for 2 s and 100 Pa of each co-reactant for 10 s. optB88-vdW is close kin to rev-vdW-DF2, and RPBE has no dispersion, which can give a molecule a false barrier to landing. The model has only the film's own surface and buries free carbon only where a quantity says so, so it can miss the decomposition that ends a real window. It assumes that by-products never return, so that an uphill cycle can run, that a dose of Si or B limits itself, and that just one layer of a compound film can react in a cycle, and mixes freely. It also assumes that H and a co-reactant's own species don't crowd the precursor's, though in DFT's layers they do. Many windows rest on that, so a note gives rev-vdW-DF2's value with shared crowding where it differs. Each cycle has its own list of steps, whose choice can change a carbon-bearing precursor's growth hundreds of times, and decide whether there is any. A full layer can jam, since a step's products need their whole size in it, which can give a false lack of growth. Growth can be very sensitive to those sizes: making one residue 7% smaller cut one cycle's a hundredfold, and giving fragments that differ only in H their own sizes, in place of one, moved some onsets by over 200 K, in several functionals alike. Growth counts as the film's where it's near its composition, the precursor doesn't go on depositing with its residues, and no one foreign solid stays favoured, with over one atom a nm² of its foreign elements on the face, through all the doses (in unlimited growth, the precursor's) of the last cycle, or of most of the last ones where they swing. One usually is after some dose, so a real film may be impure. Growth doesn't count as self-limited where a longer dose of the precursor, or of a co-reactant with Al or Zn, was found to raise the deposit steeply, to several layers. All four functionals put every checked deposition from a halide, a carbonyl or RuO4 too far uphill, by about half of its enthalpy's mean size, so a lack of growth, or etching, may be false even where they agree. This model missed our pass mark against published processes (70% of each outcome right, and temperatures within 50 K, better than guessing their median and 75% in order). So did an earlier version, whose cases guided its changes. It ran at its own doses, on flat faces, and is fitted to no case, but wasn't built blind to any. Growth counted, self-limited or not, at any temperature that the paper tried, unless one foreign solid stayed favoured. The figures are rev-vdW-DF2's. Its new cases are too few for a pass. Of 6 processes that grew the metal, it grew it in 3, but all of those are just old cases with one more dose. In 6 that grew an oxide or a nitride, it grew no metal, but nothing else either. For 7 precursors, its temperatures of decomposition were a mean 219 K from the published ones (42% of the absolute temperature; +162 K with its sign), or 120 K (23%; +40 K) if their carbon can become graphite, against 85 K for guessing their median. Many of the published ones are only upper bounds, and one is disputed. On the old cases, which are no test of the changes, it grew the metal in 19 of the 24 that did (RPBE in 4, and rev-vdW-DF2 in 2 if every adsorbate crowds every other), and wrongly in 3 of the 11 that didn't. It was off by 78 K (16%; +58 K) in 18 lowest reported temperatures of growth, against 47 K for guessing, and by 267 K (50%; +255 K) in 8 of decomposition, or 126 K (24%; +37 K) with graphite, against 86 K. Temperatures outside 50 to 650 °C count as those ends, and without graphite 9 of the 15 precursors didn't decompose below 650 °C. Most of the processes that grew the metal burn the ligands of Ru, Rh or Ir, and none confirms the model's growth from a chloride, or of a silicide or an aluminide. The model also missed our pass mark on published processes for Co, Cu, Ni, Pt, W and four nitrides, with no silicide or aluminide among them. They were listed beforehand, but the model was then changed after runs on closely related cycles, and a few weren't calculated. In rev-vdW-DF2 it grew the metal in 13 of 15 that did (7 if every adsorbate crowds every other, and 4 in RPBE), though two of those were only a Cu precursor's own decomposition. The count stayed at 13 until more of nitrogen's steps were added, which made it 14, but that came after these results had been seen, so the gain is no test. It grew the metal in just 2 of 12 more that had been set aside as poorer tests. It grew a conducting nitride in 2 of 10 that did, and only from 450 °C. Of 28 that gave an oxide, another nitride or nothing, it wrongly grew the conductor in 11 (4 with that crowding), and nothing in 14. With O₂ or O₃ as the only co-reactant, all 12 processes of Co, Cu, Ni and W really gave oxides, but it gave the metal in 7. It was off by a mean 122 K (23% of the absolute temperature; +89 K with its sign) in 11 lowest reported temperatures of growth, most of all on the nitrides, against 79 K for guessing their median. In 11 temperatures of decomposition, many only bounds and none on Cu or Ni, it was off by 264 K (51%; +264 K), or 135 K (26%; +84 K) with graphite, against 66 K. Those figures count as 650 °C the 2 that didn't grow below that, and the 7 that didn't decompose (1 with graphite)."], "members": [{"member": "Mo((CH3)3CN)2(N(CH3)2)2", "note": "Perhaps lower in rev-vdW-DF2, r²SCAN+rVV10, optB88-vdW and RPBE. In the model all sites are alike, and each fragment and top has the best place that was found, so on this face every site can act as the step's edge, and the terraces have no paths of their own. The precursor's carbon has no sink in the model's main runs, so any that stays shuts the face, and limits the growth by assumption. A lack of deposition by the precursor alone, or a window's upper end, is therefore no sign that it's stable. In the other limit, if its carbon can also become graphite with no barrier, which may be too easy, the precursor alone first goes on depositing at 325 °C in rev-vdW-DF2. Only bare C atoms and chains become graphite, so any other fragments can jam the face, and delay that by over 100 K. Near or below the simulated amounts of C*, DFT's layers rebuild the face or react, so their saturation is unsure, and a real face may go on reacting.", "rev-vdW-DF2": 323.0, "r²SCAN+rVV10": 323.0, "optB88-vdW": 323.0, "RPBE": 323.0}, {"member": "Mo(C6H6)2", "note": "Perhaps lower in rev-vdW-DF2, r²SCAN+rVV10, optB88-vdW and RPBE. In the model all sites are alike, and each fragment and top has the best place that was found, so on this face every site can act as the step's edge, and the terraces have no paths of their own. As the precursor lands, a ligand already lets go of much of its hold on the metal, so its binding includes that, and its first barriers aren't those of the whole molecule. Whether a search finds such a form is partly chance, and can make similar precursors' binding differ by over 2 eV. The precursor's carbon has no sink in the model's main runs, so any that stays shuts the face, and limits the growth by assumption. A lack of deposition by the precursor alone, or a window's upper end, is therefore no sign that it's stable. In the other limit, if its carbon can also become graphite with no barrier, which may be too easy, the precursor alone first goes on depositing at 150 °C in rev-vdW-DF2. Only bare C atoms and chains become graphite, so any other fragments can jam the face, and delay that by over 100 K. Near or below the simulated amounts of C*, DFT's layers rebuild the face or react, so their saturation is unsure, and a real face may go on reacting.", "rev-vdW-DF2": 323.0, "r²SCAN+rVV10": 323.0, "optB88-vdW": 323.0, "RPBE": 323.0}, {"member": "Mo(CH2CHCH2)Cp(CO)2", "note": "Perhaps lower in rev-vdW-DF2, r²SCAN+rVV10, optB88-vdW and RPBE. In the model all sites are alike, and each fragment and top has the best place that was found, so on this face every site can act as the step's edge, and the terraces have no paths of their own. As the precursor lands, a ligand already lets go of much of its hold on the metal, so its binding includes that, and its first barriers aren't those of the whole molecule. Whether a search finds such a form is partly chance, and can make similar precursors' binding differ by over 2 eV. The precursor's carbon has no sink in the model's main runs, so any that stays shuts the face, and limits the growth by assumption. A lack of deposition by the precursor alone, or a window's upper end, is therefore no sign that it's stable. In the other limit, if its carbon can also become graphite with no barrier, which may be too easy, the precursor alone first goes on depositing at 150 °C in rev-vdW-DF2. Only bare C atoms and chains become graphite, so any other fragments can jam the face, and delay that by over 100 K. Near or below the simulated amounts of C* and O*, DFT's layers rebuild the face or react, so their saturation is unsure, and a real face may go on reacting.", "rev-vdW-DF2": 323.0, "r²SCAN+rVV10": 323.0, "optB88-vdW": 323.0, "RPBE": 323.0}, {"member": "Mo(CO)6", "note": "Perhaps lower in RPBE. In the model all sites are alike, and each fragment and top has the best place that was found, so on this face every site can act as the step's edge, and the terraces have no paths of their own. The precursor's carbon has no sink in the model's main runs, so any that stays shuts the face, and limits the growth by assumption. A lack of deposition by the precursor alone, or a window's upper end, is therefore no sign that it's stable. In the other limit, if its carbon can also become graphite with no barrier, which may be too easy, the precursor alone first goes on depositing at 100 °C in rev-vdW-DF2. Only bare C atoms and chains become graphite, so any other fragments can jam the face, and delay that by over 100 K. Near or below the simulated amounts of C* and O*, DFT's layers rebuild the face or react, so their saturation is unsure, and a real face may go on reacting.", "rev-vdW-DF2": 348.0, "optB88-vdW": 348.0, "RPBE": 323.0}, {"member": "Mo(N(CH3)2)4", "note": "Perhaps lower in rev-vdW-DF2, r²SCAN+rVV10, optB88-vdW and RPBE. In the model all sites are alike, and each fragment and top has the best place that was found, so on this face every site can act as the step's edge, and the terraces have no paths of their own. The precursor's carbon has no sink in the model's main runs, so any that stays shuts the face, and limits the growth by assumption. A lack of deposition by the precursor alone, or a window's upper end, is therefore no sign that it's stable. In the other limit, if its carbon can also become graphite with no barrier, which may be too easy, the precursor alone first goes on depositing at 300 °C in rev-vdW-DF2. Only bare C atoms and chains become graphite, so any other fragments can jam the face, and delay that by over 100 K. Near or below the simulated amounts of C*, DFT's layers rebuild the face or react, so their saturation is unsure, and a real face may go on reacting.", "rev-vdW-DF2": 323.0, "r²SCAN+rVV10": 323.0, "optB88-vdW": 323.0, "RPBE": 323.0}, {"member": "Mo(PhEt)2", "note": "Perhaps lower in RPBE. In the model all sites are alike, and each fragment and top has the best place that was found, so on this face every site can act as the step's edge, and the terraces have no paths of their own. As the precursor lands, a ligand already lets go of much of its hold on the metal, so its binding includes that, and its first barriers aren't those of the whole molecule. Whether a search finds such a form is partly chance, and can make similar precursors' binding differ by over 2 eV. The precursor's carbon has no sink in the model's main runs, so any that stays shuts the face, and limits the growth by assumption. A lack of deposition by the precursor alone, or a window's upper end, is therefore no sign that it's stable. Only bare C atoms and chains become graphite, so any other fragments can jam the face, and delay that by over 100 K. Near or below the simulated amounts of C*, DFT's layers rebuild the face or react, so their saturation is unsure, and a real face may go on reacting.", "RPBE": 323.0}, {"member": "MoCp(CO)2(NO)", "note": "Perhaps lower in rev-vdW-DF2, r²SCAN+rVV10 and optB88-vdW. In the model all sites are alike, and each fragment and top has the best place that was found, so on this face every site can act as the step's edge, and the terraces have no paths of their own. The precursor's carbon has no sink in the model's main runs, so any that stays shuts the face, and limits the growth by assumption. A lack of deposition by the precursor alone, or a window's upper end, is therefore no sign that it's stable. In the other limit, if its carbon can also become graphite with no barrier, which may be too easy, the precursor alone first goes on depositing at 525 °C in rev-vdW-DF2. Only bare C atoms and chains become graphite, so any other fragments can jam the face, and delay that by over 100 K. Near or below the simulated amounts of C*, DFT's layers rebuild the face or react, so their saturation is unsure, and a real face may go on reacting.", "rev-vdW-DF2": 323.0, "r²SCAN+rVV10": 323.0, "optB88-vdW": 323.0}, {"member": "MoH2Cp2", "note": "Perhaps lower in rev-vdW-DF2, r²SCAN+rVV10, optB88-vdW and RPBE. In the model all sites are alike, and each fragment and top has the best place that was found, so on this face every site can act as the step's edge, and the terraces have no paths of their own. As the precursor lands, a ligand already lets go of much of its hold on the metal, so its binding includes that, and its first barriers aren't those of the whole molecule. Whether a search finds such a form is partly chance, and can make similar precursors' binding differ by over 2 eV. The precursor's carbon has no sink in the model's main runs, so any that stays shuts the face, and limits the growth by assumption. A lack of deposition by the precursor alone, or a window's upper end, is therefore no sign that it's stable. In the other limit, if its carbon can also become graphite with no barrier, which may be too easy, the precursor alone first goes on depositing at 150 °C in rev-vdW-DF2. Only bare C atoms and chains become graphite, so any other fragments can jam the face, and delay that by over 100 K. Near or below the simulated amounts of C*, DFT's layers rebuild the face or react, so their saturation is unsure, and a real face may go on reacting.", "rev-vdW-DF2": 323.0, "r²SCAN+rVV10": 323.0, "optB88-vdW": 323.0, "RPBE": 323.0}, {"member": "MoO2(acac)2", "note": "Perhaps lower in rev-vdW-DF2, r²SCAN+rVV10, optB88-vdW and RPBE. In the model all sites are alike, and each fragment and top has the best place that was found, so on this face every site can act as the step's edge, and the terraces have no paths of their own. As the precursor lands, a ligand already lets go of much of its hold on the metal, so its binding includes that, and its first barriers aren't those of the whole molecule. Whether a search finds such a form is partly chance, and can make similar precursors' binding differ by over 2 eV. The precursor's carbon has no sink in the model's main runs, so any that stays shuts the face, and limits the growth by assumption. A lack of deposition by the precursor alone, or a window's upper end, is therefore no sign that it's stable. In the other limit, if its carbon can also become graphite with no barrier, which may be too easy, the precursor alone first goes on depositing at 500 °C in rev-vdW-DF2. Only bare C atoms and chains become graphite, so any other fragments can jam the face, and delay that by over 100 K. Near or below the simulated amounts of C* and O*, DFT's layers rebuild the face or react, so their saturation is unsure, and a real face may go on reacting.", "rev-vdW-DF2": 323.0, "r²SCAN+rVV10": 323.0, "optB88-vdW": 323.0, "RPBE": 323.0}]}, {"quantity": "the lowest temperature at which the precursor by itself goes on depositing if its carbon can also become graphite with no barrier, in K", "methods_and_checks": ["Our own mean-field simulations of thermal ALD on one face of the film, every 25 °C from 50 to 650 °C, with rate constants from plane-wave DFT: rev-vdW-DF2's structures and vibrations, and each functional's single points. Doses are 10 Pa of the precursor for 2 s and 100 Pa of each co-reactant for 10 s. optB88-vdW is close kin to rev-vdW-DF2, and RPBE has no dispersion, which can give a molecule a false barrier to landing. The model has only the film's own surface and buries free carbon only where a quantity says so, so it can miss the decomposition that ends a real window. It assumes that by-products never return, so that an uphill cycle can run, that a dose of Si or B limits itself, and that just one layer of a compound film can react in a cycle, and mixes freely. It also assumes that H and a co-reactant's own species don't crowd the precursor's, though in DFT's layers they do. Many windows rest on that, so a note gives rev-vdW-DF2's value with shared crowding where it differs. Each cycle has its own list of steps, whose choice can change a carbon-bearing precursor's growth hundreds of times, and decide whether there is any. A full layer can jam, since a step's products need their whole size in it, which can give a false lack of growth. Growth can be very sensitive to those sizes: making one residue 7% smaller cut one cycle's a hundredfold, and giving fragments that differ only in H their own sizes, in place of one, moved some onsets by over 200 K, in several functionals alike. Growth counts as the film's where it's near its composition, the precursor doesn't go on depositing with its residues, and no one foreign solid stays favoured, with over one atom a nm² of its foreign elements on the face, through all the doses (in unlimited growth, the precursor's) of the last cycle, or of most of the last ones where they swing. One usually is after some dose, so a real film may be impure. Growth doesn't count as self-limited where a longer dose of the precursor, or of a co-reactant with Al or Zn, was found to raise the deposit steeply, to several layers. All four functionals put every checked deposition from a halide, a carbonyl or RuO4 too far uphill, by about half of its enthalpy's mean size, so a lack of growth, or etching, may be false even where they agree. This model missed our pass mark against published processes (70% of each outcome right, and temperatures within 50 K, better than guessing their median and 75% in order). So did an earlier version, whose cases guided its changes. It ran at its own doses, on flat faces, and is fitted to no case, but wasn't built blind to any. Growth counted, self-limited or not, at any temperature that the paper tried, unless one foreign solid stayed favoured. The figures are rev-vdW-DF2's. Its new cases are too few for a pass. Of 6 processes that grew the metal, it grew it in 3, but all of those are just old cases with one more dose. In 6 that grew an oxide or a nitride, it grew no metal, but nothing else either. For 7 precursors, its temperatures of decomposition were a mean 219 K from the published ones (42% of the absolute temperature; +162 K with its sign), or 120 K (23%; +40 K) if their carbon can become graphite, against 85 K for guessing their median. Many of the published ones are only upper bounds, and one is disputed. On the old cases, which are no test of the changes, it grew the metal in 19 of the 24 that did (RPBE in 4, and rev-vdW-DF2 in 2 if every adsorbate crowds every other), and wrongly in 3 of the 11 that didn't. It was off by 78 K (16%; +58 K) in 18 lowest reported temperatures of growth, against 47 K for guessing, and by 267 K (50%; +255 K) in 8 of decomposition, or 126 K (24%; +37 K) with graphite, against 86 K. Temperatures outside 50 to 650 °C count as those ends, and without graphite 9 of the 15 precursors didn't decompose below 650 °C. Most of the processes that grew the metal burn the ligands of Ru, Rh or Ir, and none confirms the model's growth from a chloride, or of a silicide or an aluminide. The model also missed our pass mark on published processes for Co, Cu, Ni, Pt, W and four nitrides, with no silicide or aluminide among them. They were listed beforehand, but the model was then changed after runs on closely related cycles, and a few weren't calculated. In rev-vdW-DF2 it grew the metal in 13 of 15 that did (7 if every adsorbate crowds every other, and 4 in RPBE), though two of those were only a Cu precursor's own decomposition. The count stayed at 13 until more of nitrogen's steps were added, which made it 14, but that came after these results had been seen, so the gain is no test. It grew the metal in just 2 of 12 more that had been set aside as poorer tests. It grew a conducting nitride in 2 of 10 that did, and only from 450 °C. Of 28 that gave an oxide, another nitride or nothing, it wrongly grew the conductor in 11 (4 with that crowding), and nothing in 14. With O₂ or O₃ as the only co-reactant, all 12 processes of Co, Cu, Ni and W really gave oxides, but it gave the metal in 7. It was off by a mean 122 K (23% of the absolute temperature; +89 K with its sign) in 11 lowest reported temperatures of growth, most of all on the nitrides, against 79 K for guessing their median. In 11 temperatures of decomposition, many only bounds and none on Cu or Ni, it was off by 264 K (51%; +264 K), or 135 K (26%; +84 K) with graphite, against 66 K. Those figures count as 650 °C the 2 that didn't grow below that, and the 7 that didn't decompose (1 with graphite)."], "members": [{"member": "Mo((CH3)3CN)2(N(CH3)2)2", "note": "No temperature can be given in RPBE. With shared crowding, 573 K. In the model all sites are alike, and each fragment and top has the best place that was found, so on this face every site can act as the step's edge, and the terraces have no paths of their own. The precursor's carbon has no sink in the model's main runs, so any that stays shuts the face, and limits the growth by assumption. A lack of deposition by the precursor alone, or a window's upper end, is therefore no sign that it's stable. In the other limit, if its carbon can also become graphite with no barrier, which may be too easy, the precursor alone first goes on depositing at 325 °C in rev-vdW-DF2. Only bare C atoms and chains become graphite, so any other fragments can jam the face, and delay that by over 100 K. Near or below the simulated amounts of C*, DFT's layers rebuild the face or react, so their saturation is unsure, and a real face may go on reacting.", "rev-vdW-DF2": 598.0, "r²SCAN+rVV10": 598.0, "optB88-vdW": 598.0}, {"member": "Mo(C6H6)2", "note": "In the model all sites are alike, and each fragment and top has the best place that was found, so on this face every site can act as the step's edge, and the terraces have no paths of their own. As the precursor lands, a ligand already lets go of much of its hold on the metal, so its binding includes that, and its first barriers aren't those of the whole molecule. Whether a search finds such a form is partly chance, and can make similar precursors' binding differ by over 2 eV. The precursor's carbon has no sink in the model's main runs, so any that stays shuts the face, and limits the growth by assumption. A lack of deposition by the precursor alone, or a window's upper end, is therefore no sign that it's stable. In the other limit, if its carbon can also become graphite with no barrier, which may be too easy, the precursor alone first goes on depositing at 150 °C in rev-vdW-DF2. Only bare C atoms and chains become graphite, so any other fragments can jam the face, and delay that by over 100 K. Near or below the simulated amounts of C*, DFT's layers rebuild the face or react, so their saturation is unsure, and a real face may go on reacting.", "r²SCAN+rVV10": 473.0}, {"member": "Mo(CH2CHCH2)Cp(CO)2", "note": "In the model all sites are alike, and each fragment and top has the best place that was found, so on this face every site can act as the step's edge, and the terraces have no paths of their own. As the precursor lands, a ligand already lets go of much of its hold on the metal, so its binding includes that, and its first barriers aren't those of the whole molecule. Whether a search finds such a form is partly chance, and can make similar precursors' binding differ by over 2 eV. The precursor's carbon has no sink in the model's main runs, so any that stays shuts the face, and limits the growth by assumption. A lack of deposition by the precursor alone, or a window's upper end, is therefore no sign that it's stable. In the other limit, if its carbon can also become graphite with no barrier, which may be too easy, the precursor alone first goes on depositing at 150 °C in rev-vdW-DF2. Only bare C atoms and chains become graphite, so any other fragments can jam the face, and delay that by over 100 K. Near or below the simulated amounts of C* and O*, DFT's layers rebuild the face or react, so their saturation is unsure, and a real face may go on reacting."}, {"member": "Mo(CO)6", "note": "Perhaps lower in RPBE. In the model all sites are alike, and each fragment and top has the best place that was found, so on this face every site can act as the step's edge, and the terraces have no paths of their own. The precursor's carbon has no sink in the model's main runs, so any that stays shuts the face, and limits the growth by assumption. A lack of deposition by the precursor alone, or a window's upper end, is therefore no sign that it's stable. In the other limit, if its carbon can also become graphite with no barrier, which may be too easy, the precursor alone first goes on depositing at 100 °C in rev-vdW-DF2. Only bare C atoms and chains become graphite, so any other fragments can jam the face, and delay that by over 100 K. Near or below the simulated amounts of C* and O*, DFT's layers rebuild the face or react, so their saturation is unsure, and a real face may go on reacting.", "RPBE": 323.0}, {"member": "Mo(N(CH3)2)4", "note": "No temperature can be given in RPBE. With shared crowding, 323 K. In the model all sites are alike, and each fragment and top has the best place that was found, so on this face every site can act as the step's edge, and the terraces have no paths of their own. The precursor's carbon has no sink in the model's main runs, so any that stays shuts the face, and limits the growth by assumption. A lack of deposition by the precursor alone, or a window's upper end, is therefore no sign that it's stable. In the other limit, if its carbon can also become graphite with no barrier, which may be too easy, the precursor alone first goes on depositing at 300 °C in rev-vdW-DF2. Only bare C atoms and chains become graphite, so any other fragments can jam the face, and delay that by over 100 K. Near or below the simulated amounts of C*, DFT's layers rebuild the face or react, so their saturation is unsure, and a real face may go on reacting.", "rev-vdW-DF2": 573.0, "r²SCAN+rVV10": 573.0, "optB88-vdW": 573.0}, {"member": "Mo(PhEt)2", "note": "Perhaps lower in RPBE. In the model all sites are alike, and each fragment and top has the best place that was found, so on this face every site can act as the step's edge, and the terraces have no paths of their own. As the precursor lands, a ligand already lets go of much of its hold on the metal, so its binding includes that, and its first barriers aren't those of the whole molecule. Whether a search finds such a form is partly chance, and can make similar precursors' binding differ by over 2 eV. The precursor's carbon has no sink in the model's main runs, so any that stays shuts the face, and limits the growth by assumption. A lack of deposition by the precursor alone, or a window's upper end, is therefore no sign that it's stable. Only bare C atoms and chains become graphite, so any other fragments can jam the face, and delay that by over 100 K. Near or below the simulated amounts of C*, DFT's layers rebuild the face or react, so their saturation is unsure, and a real face may go on reacting.", "RPBE": 323.0}, {"member": "MoCp(CO)2(NO)", "note": "In the model all sites are alike, and each fragment and top has the best place that was found, so on this face every site can act as the step's edge, and the terraces have no paths of their own. The precursor's carbon has no sink in the model's main runs, so any that stays shuts the face, and limits the growth by assumption. A lack of deposition by the precursor alone, or a window's upper end, is therefore no sign that it's stable. In the other limit, if its carbon can also become graphite with no barrier, which may be too easy, the precursor alone first goes on depositing at 525 °C in rev-vdW-DF2. Only bare C atoms and chains become graphite, so any other fragments can jam the face, and delay that by over 100 K. Near or below the simulated amounts of C*, DFT's layers rebuild the face or react, so their saturation is unsure, and a real face may go on reacting.", "rev-vdW-DF2": 798.0, "r²SCAN+rVV10": 873.0, "optB88-vdW": 798.0, "RPBE": 673.0}, {"member": "MoH2Cp2", "note": "In the model all sites are alike, and each fragment and top has the best place that was found, so on this face every site can act as the step's edge, and the terraces have no paths of their own. As the precursor lands, a ligand already lets go of much of its hold on the metal, so its binding includes that, and its first barriers aren't those of the whole molecule. Whether a search finds such a form is partly chance, and can make similar precursors' binding differ by over 2 eV. The precursor's carbon has no sink in the model's main runs, so any that stays shuts the face, and limits the growth by assumption. A lack of deposition by the precursor alone, or a window's upper end, is therefore no sign that it's stable. In the other limit, if its carbon can also become graphite with no barrier, which may be too easy, the precursor alone first goes on depositing at 150 °C in rev-vdW-DF2. Only bare C atoms and chains become graphite, so any other fragments can jam the face, and delay that by over 100 K. Near or below the simulated amounts of C*, DFT's layers rebuild the face or react, so their saturation is unsure, and a real face may go on reacting.", "r²SCAN+rVV10": 473.0}, {"member": "MoO2(acac)2", "note": "In the model all sites are alike, and each fragment and top has the best place that was found, so on this face every site can act as the step's edge, and the terraces have no paths of their own. As the precursor lands, a ligand already lets go of much of its hold on the metal, so its binding includes that, and its first barriers aren't those of the whole molecule. Whether a search finds such a form is partly chance, and can make similar precursors' binding differ by over 2 eV. The precursor's carbon has no sink in the model's main runs, so any that stays shuts the face, and limits the growth by assumption. A lack of deposition by the precursor alone, or a window's upper end, is therefore no sign that it's stable. In the other limit, if its carbon can also become graphite with no barrier, which may be too easy, the precursor alone first goes on depositing at 500 °C in rev-vdW-DF2. Only bare C atoms and chains become graphite, so any other fragments can jam the face, and delay that by over 100 K. Near or below the simulated amounts of C* and O*, DFT's layers rebuild the face or react, so their saturation is unsure, and a real face may go on reacting.", "rev-vdW-DF2": 773.0, "r²SCAN+rVV10": 823.0, "optB88-vdW": 773.0, "RPBE": 698.0}]}, {"quantity": "the width of the film's window of self-limited growth up to 400 °C, in K (25 for each temperature in it)", "methods_and_checks": ["Our own mean-field simulations of thermal ALD on one face of the film, every 25 °C from 50 to 650 °C, with rate constants from plane-wave DFT: rev-vdW-DF2's structures and vibrations, and each functional's single points. Doses are 10 Pa of the precursor for 2 s and 100 Pa of each co-reactant for 10 s. optB88-vdW is close kin to rev-vdW-DF2, and RPBE has no dispersion, which can give a molecule a false barrier to landing. The model has only the film's own surface and buries free carbon only where a quantity says so, so it can miss the decomposition that ends a real window. It assumes that by-products never return, so that an uphill cycle can run, that a dose of Si or B limits itself, and that just one layer of a compound film can react in a cycle, and mixes freely. It also assumes that H and a co-reactant's own species don't crowd the precursor's, though in DFT's layers they do. Many windows rest on that, so a note gives rev-vdW-DF2's value with shared crowding where it differs. Each cycle has its own list of steps, whose choice can change a carbon-bearing precursor's growth hundreds of times, and decide whether there is any. A full layer can jam, since a step's products need their whole size in it, which can give a false lack of growth. Growth can be very sensitive to those sizes: making one residue 7% smaller cut one cycle's a hundredfold, and giving fragments that differ only in H their own sizes, in place of one, moved some onsets by over 200 K, in several functionals alike. Growth counts as the film's where it's near its composition, the precursor doesn't go on depositing with its residues, and no one foreign solid stays favoured, with over one atom a nm² of its foreign elements on the face, through all the doses (in unlimited growth, the precursor's) of the last cycle, or of most of the last ones where they swing. One usually is after some dose, so a real film may be impure. Growth doesn't count as self-limited where a longer dose of the precursor, or of a co-reactant with Al or Zn, was found to raise the deposit steeply, to several layers. All four functionals put every checked deposition from a halide, a carbonyl or RuO4 too far uphill, by about half of its enthalpy's mean size, so a lack of growth, or etching, may be false even where they agree. This model missed our pass mark against published processes (70% of each outcome right, and temperatures within 50 K, better than guessing their median and 75% in order). So did an earlier version, whose cases guided its changes. It ran at its own doses, on flat faces, and is fitted to no case, but wasn't built blind to any. Growth counted, self-limited or not, at any temperature that the paper tried, unless one foreign solid stayed favoured. The figures are rev-vdW-DF2's. Its new cases are too few for a pass. Of 6 processes that grew the metal, it grew it in 3, but all of those are just old cases with one more dose. In 6 that grew an oxide or a nitride, it grew no metal, but nothing else either. For 7 precursors, its temperatures of decomposition were a mean 219 K from the published ones (42% of the absolute temperature; +162 K with its sign), or 120 K (23%; +40 K) if their carbon can become graphite, against 85 K for guessing their median. Many of the published ones are only upper bounds, and one is disputed. On the old cases, which are no test of the changes, it grew the metal in 19 of the 24 that did (RPBE in 4, and rev-vdW-DF2 in 2 if every adsorbate crowds every other), and wrongly in 3 of the 11 that didn't. It was off by 78 K (16%; +58 K) in 18 lowest reported temperatures of growth, against 47 K for guessing, and by 267 K (50%; +255 K) in 8 of decomposition, or 126 K (24%; +37 K) with graphite, against 86 K. Temperatures outside 50 to 650 °C count as those ends, and without graphite 9 of the 15 precursors didn't decompose below 650 °C. Most of the processes that grew the metal burn the ligands of Ru, Rh or Ir, and none confirms the model's growth from a chloride, or of a silicide or an aluminide. The model also missed our pass mark on published processes for Co, Cu, Ni, Pt, W and four nitrides, with no silicide or aluminide among them. They were listed beforehand, but the model was then changed after runs on closely related cycles, and a few weren't calculated. In rev-vdW-DF2 it grew the metal in 13 of 15 that did (7 if every adsorbate crowds every other, and 4 in RPBE), though two of those were only a Cu precursor's own decomposition. The count stayed at 13 until more of nitrogen's steps were added, which made it 14, but that came after these results had been seen, so the gain is no test. It grew the metal in just 2 of 12 more that had been set aside as poorer tests. It grew a conducting nitride in 2 of 10 that did, and only from 450 °C. Of 28 that gave an oxide, another nitride or nothing, it wrongly grew the conductor in 11 (4 with that crowding), and nothing in 14. With O₂ or O₃ as the only co-reactant, all 12 processes of Co, Cu, Ni and W really gave oxides, but it gave the metal in 7. It was off by a mean 122 K (23% of the absolute temperature; +89 K with its sign) in 11 lowest reported temperatures of growth, most of all on the nitrides, against 79 K for guessing their median. In 11 temperatures of decomposition, many only bounds and none on Cu or Ni, it was off by 264 K (51%; +264 K), or 135 K (26%; +84 K) with graphite, against 66 K. Those figures count as 650 °C the 2 that didn't grow below that, and the 7 that didn't decompose (1 with graphite)."], "members": [{"member": "Mo((CH3)3CN)2(N(CH3)2)2", "note": "With shared crowding, 0 K. The precursor's own deposition leaves 0 K of rev-vdW-DF2's window if its carbon can also become graphite with no barrier. At 400 °C rev-vdW-DF2 favours solid MoC after Mo((CH3)3CN)2(N(CH3)2)2, by 0.27 eV an atom; and MoO2 after HCOOH, by 0.60 eV an atom. The model keeps such atoms on top, for another dose to remove, so a real film may be less pure, or that solid. In the model all sites are alike, and each fragment and top has the best place that was found, so on this face every site can act as the step's edge, and the terraces have no paths of their own. The precursor's carbon has no sink in the model's main runs, so any that stays shuts the face, and limits the growth by assumption. A lack of deposition by the precursor alone, or a window's upper end, is therefore no sign that it's stable. In the other limit, if its carbon can also become graphite with no barrier, which may be too easy, the precursor alone first goes on depositing at 325 °C in rev-vdW-DF2. Only bare C atoms and chains become graphite, so any other fragments can jam the face, and delay that by over 100 K. Near or below the simulated amounts of C* and O*, DFT's layers rebuild the face or react, so their saturation is unsure, and a real face may go on reacting.", "rev-vdW-DF2": 50.0, "r²SCAN+rVV10": 25.0, "optB88-vdW": 50.0, "RPBE": 0.0}, {"member": "Mo(C6H6)2", "note": "With shared crowding, 0 K. The precursor's own deposition leaves 0 K of rev-vdW-DF2's window if its carbon can also become graphite with no barrier. At 375 °C rev-vdW-DF2 favours solid C after Mo(C6H6)2, by 0.42 eV an atom; and MoO2 after HCOOH, by 0.59 eV an atom. The model keeps such atoms on top, for another dose to remove, so a real film may be less pure, or that solid. In the model all sites are alike, and each fragment and top has the best place that was found, so on this face every site can act as the step's edge, and the terraces have no paths of their own. As the precursor lands, a ligand already lets go of much of its hold on the metal, so its binding includes that, and its first barriers aren't those of the whole molecule. Whether a search finds such a form is partly chance, and can make similar precursors' binding differ by over 2 eV. The precursor's carbon has no sink in the model's main runs, so any that stays shuts the face, and limits the growth by assumption. A lack of deposition by the precursor alone, or a window's upper end, is therefore no sign that it's stable. In the other limit, if its carbon can also become graphite with no barrier, which may be too easy, the precursor alone first goes on depositing at 150 °C in rev-vdW-DF2. Only bare C atoms and chains become graphite, so any other fragments can jam the face, and delay that by over 100 K. At 325 °C in rev-vdW-DF2; 400 °C in RPBE, where no growth is given, Mo starts to deposit within 200 more cycles, though perhaps not as the pure film. A functional was run so long at one temperature at most, so growth may start late at others too. Such swings need the model's uniform layer, and may not be real. Near or below the simulated amounts of C* and O*, DFT's layers rebuild the face or react, so their saturation is unsure, and a real face may go on reacting.", "RPBE": 0.0}, {"member": "Mo(CH2CHCH2)Cp(CO)2", "note": "With shared crowding, 0 K. The precursor's own deposition leaves 75 K of rev-vdW-DF2's window if its carbon can also become graphite with no barrier. At 375 °C rev-vdW-DF2 favours solid C after Mo(CH2CHCH2)Cp(CO)2, by 0.56 eV an atom; and MoO2 after HCOOH, by 0.59 eV an atom. The model keeps such atoms on top, for another dose to remove, so a real film may be less pure, or that solid. In the model all sites are alike, and each fragment and top has the best place that was found, so on this face every site can act as the step's edge, and the terraces have no paths of their own. As the precursor lands, a ligand already lets go of much of its hold on the metal, so its binding includes that, and its first barriers aren't those of the whole molecule. Whether a search finds such a form is partly chance, and can make similar precursors' binding differ by over 2 eV. The precursor's carbon has no sink in the model's main runs, so any that stays shuts the face, and limits the growth by assumption. A lack of deposition by the precursor alone, or a window's upper end, is therefore no sign that it's stable. In the other limit, if its carbon can also become graphite with no barrier, which may be too easy, the precursor alone first goes on depositing at 150 °C in rev-vdW-DF2. Only bare C atoms and chains become graphite, so any other fragments can jam the face, and delay that by over 100 K. At 325 °C in optB88-vdW, where no growth is given, Mo starts to deposit within 200 more cycles, though perhaps not as the pure film. A functional was run so long at one temperature at most, so growth may start late at others too. Near or below the simulated amounts of C* and O*, DFT's layers rebuild the face or react, so their saturation is unsure, and a real face may go on reacting.", "rev-vdW-DF2": 100.0, "RPBE": 0.0}, {"member": "Mo(CO)6", "note": "In the model all sites are alike, and each fragment and top has the best place that was found, so on this face every site can act as the step's edge, and the terraces have no paths of their own. The precursor's carbon has no sink in the model's main runs, so any that stays shuts the face, and limits the growth by assumption. A lack of deposition by the precursor alone, or a window's upper end, is therefore no sign that it's stable. In the other limit, if its carbon can also become graphite with no barrier, which may be too easy, the precursor alone first goes on depositing at 100 °C in rev-vdW-DF2. Only bare C atoms and chains become graphite, so any other fragments can jam the face, and delay that by over 100 K. Only thresholds tell the two apart, so it may still rise in step with the dose. Near or below the simulated amounts of C* and O*, DFT's layers rebuild the face or react, so their saturation is unsure, and a real face may go on reacting.", "rev-vdW-DF2": 0.0, "r²SCAN+rVV10": 0.0, "optB88-vdW": 0.0, "RPBE": 0.0}, {"member": "Mo(N(CH3)2)4", "note": "With shared crowding, 0 K. The precursor's own deposition leaves 0 K of rev-vdW-DF2's window if its carbon can also become graphite with no barrier. At 375 °C rev-vdW-DF2 favours solid MoC after Mo(N(CH3)2)4, by 0.31 eV an atom; and MoO2 after HCOOH, by 0.59 eV an atom. The model keeps such atoms on top, for another dose to remove, so a real film may be less pure, or that solid. In the model all sites are alike, and each fragment and top has the best place that was found, so on this face every site can act as the step's edge, and the terraces have no paths of their own. The precursor's carbon has no sink in the model's main runs, so any that stays shuts the face, and limits the growth by assumption. A lack of deposition by the precursor alone, or a window's upper end, is therefore no sign that it's stable. In the other limit, if its carbon can also become graphite with no barrier, which may be too easy, the precursor alone first goes on depositing at 300 °C in rev-vdW-DF2. Only bare C atoms and chains become graphite, so any other fragments can jam the face, and delay that by over 100 K. Near or below the simulated amounts of C* and O*, DFT's layers rebuild the face or react, so their saturation is unsure, and a real face may go on reacting.", "r²SCAN+rVV10": 25.0, "optB88-vdW": 50.0, "RPBE": 0.0}, {"member": "Mo(PhEt)2", "note": "With shared crowding, 0 K. The precursor's own deposition leaves 0 K of rev-vdW-DF2's window if its carbon can also become graphite with no barrier. At 375 °C rev-vdW-DF2 favours solid MoC after Mo(PhEt)2, by 0.31 eV an atom; and MoO2 after HCOOH, by 0.59 eV an atom. The model keeps such atoms on top, for another dose to remove, so a real film may be less pure, or that solid. In the model all sites are alike, and each fragment and top has the best place that was found, so on this face every site can act as the step's edge, and the terraces have no paths of their own. As the precursor lands, a ligand already lets go of much of its hold on the metal, so its binding includes that, and its first barriers aren't those of the whole molecule. Whether a search finds such a form is partly chance, and can make similar precursors' binding differ by over 2 eV. The precursor's carbon has no sink in the model's main runs, so any that stays shuts the face, and limits the growth by assumption. A lack of deposition by the precursor alone, or a window's upper end, is therefore no sign that it's stable. Only bare C atoms and chains become graphite, so any other fragments can jam the face, and delay that by over 100 K. At 350 °C in optB88-vdW, where no growth is given, Mo starts to deposit within 200 more cycles, though perhaps not as the pure film. A functional was run so long at one temperature at most, so growth may start late at others too. Near or below the simulated amounts of C* and O*, DFT's layers rebuild the face or react, so their saturation is unsure, and a real face may go on reacting.", "r²SCAN+rVV10": 50.0, "optB88-vdW": 0.0, "RPBE": 0.0}, {"member": "MoCl4", "note": "In the model all sites are alike, and each fragment and top has the best place that was found, so on this face every site can act as the step's edge, and the terraces have no paths of their own. At 375 to 400 °C in r²SCAN+rVV10 the cycles don't settle, but swing, and their mean is given. Such swings need the model's uniform layer, and may not be real.", "rev-vdW-DF2": 0.0, "r²SCAN+rVV10": 0.0, "optB88-vdW": 0.0, "RPBE": 0.0}, {"member": "MoCl5", "note": "In the model all sites are alike, and each fragment and top has the best place that was found, so on this face every site can act as the step's edge, and the terraces have no paths of their own.", "rev-vdW-DF2": 0.0, "r²SCAN+rVV10": 0.0, "optB88-vdW": 0.0, "RPBE": 0.0}, {"member": "MoCp(CO)2(NO)", "note": "In the model all sites are alike, and each fragment and top has the best place that was found, so on this face every site can act as the step's edge, and the terraces have no paths of their own. The precursor's carbon has no sink in the model's main runs, so any that stays shuts the face, and limits the growth by assumption. A lack of deposition by the precursor alone, or a window's upper end, is therefore no sign that it's stable. In the other limit, if its carbon can also become graphite with no barrier, which may be too easy, the precursor alone first goes on depositing at 525 °C in rev-vdW-DF2. Only bare C atoms and chains become graphite, so any other fragments can jam the face, and delay that by over 100 K. Near or below the simulated amounts of C*, DFT's layers rebuild the face or react, so their saturation is unsure, and a real face may go on reacting.", "rev-vdW-DF2": 0.0, "r²SCAN+rVV10": 0.0, "optB88-vdW": 25.0, "RPBE": 0.0}, {"member": "MoF6", "note": "In the model all sites are alike, and each fragment and top has the best place that was found, so on this face every site can act as the step's edge, and the terraces have no paths of their own.", "rev-vdW-DF2": 0.0, "r²SCAN+rVV10": 0.0, "optB88-vdW": 0.0, "RPBE": 0.0}, {"member": "MoH2Cp2", "note": "With shared crowding, 0 K. The precursor's own deposition leaves 0 K of rev-vdW-DF2's window if its carbon can also become graphite with no barrier. At 400 °C rev-vdW-DF2 favours solid C after MoH2Cp2, by 0.63 eV an atom; and MoO2 after HCOOH, by 0.60 eV an atom. The model keeps such atoms on top, for another dose to remove, so a real film may be less pure, or that solid. In the model all sites are alike, and each fragment and top has the best place that was found, so on this face every site can act as the step's edge, and the terraces have no paths of their own. As the precursor lands, a ligand already lets go of much of its hold on the metal, so its binding includes that, and its first barriers aren't those of the whole molecule. Whether a search finds such a form is partly chance, and can make similar precursors' binding differ by over 2 eV. The precursor's carbon has no sink in the model's main runs, so any that stays shuts the face, and limits the growth by assumption. A lack of deposition by the precursor alone, or a window's upper end, is therefore no sign that it's stable. In the other limit, if its carbon can also become graphite with no barrier, which may be too easy, the precursor alone first goes on depositing at 150 °C in rev-vdW-DF2. Only bare C atoms and chains become graphite, so any other fragments can jam the face, and delay that by over 100 K. At 375 °C in r²SCAN+rVV10, where no growth is given, Mo starts to deposit within 200 more cycles, though perhaps not as the pure film. A functional was run so long at one temperature at most, so growth may start late at others too. Near or below the simulated amounts of C* and O*, DFT's layers rebuild the face or react, so their saturation is unsure, and a real face may go on reacting.", "rev-vdW-DF2": 50.0, "r²SCAN+rVV10": 25.0, "optB88-vdW": 25.0, "RPBE": 0.0}, {"member": "MoO2(acac)2", "note": "In the model all sites are alike, and each fragment and top has the best place that was found, so on this face every site can act as the step's edge, and the terraces have no paths of their own. As the precursor lands, a ligand already lets go of much of its hold on the metal, so its binding includes that, and its first barriers aren't those of the whole molecule. Whether a search finds such a form is partly chance, and can make similar precursors' binding differ by over 2 eV. The precursor's carbon has no sink in the model's main runs, so any that stays shuts the face, and limits the growth by assumption. A lack of deposition by the precursor alone, or a window's upper end, is therefore no sign that it's stable. In the other limit, if its carbon can also become graphite with no barrier, which may be too easy, the precursor alone first goes on depositing at 500 °C in rev-vdW-DF2. Only bare C atoms and chains become graphite, so any other fragments can jam the face, and delay that by over 100 K. Near or below the simulated amounts of C* and O*, DFT's layers rebuild the face or react, so their saturation is unsure, and a real face may go on reacting.", "rev-vdW-DF2": 0.0, "r²SCAN+rVV10": 0.0, "optB88-vdW": 0.0, "RPBE": 0.0}, {"member": "MoO2Br2", "note": "In the model all sites are alike, and each fragment and top has the best place that was found, so on this face every site can act as the step's edge, and the terraces have no paths of their own. Near or below the simulated amounts of O*, DFT's layers rebuild the face or react, so their saturation is unsure, and a real face may go on reacting.", "rev-vdW-DF2": 0.0, "r²SCAN+rVV10": 0.0, "optB88-vdW": 0.0, "RPBE": 0.0}, {"member": "MoO2Cl2", "note": "In the model all sites are alike, and each fragment and top has the best place that was found, so on this face every site can act as the step's edge, and the terraces have no paths of their own. Near or below the simulated amounts of O*, DFT's layers rebuild the face or react, so their saturation is unsure, and a real face may go on reacting.", "rev-vdW-DF2": 0.0, "r²SCAN+rVV10": 0.0, "optB88-vdW": 0.0, "RPBE": 0.0}, {"member": "MoO2I2", "note": "In the model all sites are alike, and each fragment and top has the best place that was found, so on this face every site can act as the step's edge, and the terraces have no paths of their own. MoO3 leaves as fast as its vapour pressure in the model allows at 650 °C in rev-vdW-DF2. That rate is an upper bound, and the pressure can be several powers of ten off, so any etching, onset or end of growth there is unsure. In rev-vdW-DF2 MoO2I2's dose is over 10,000 times its vapour pressure at 50 to 75 °C, so it would probably just condense there. The model doesn't let it, so any growth there may be false. Near or below the simulated amounts of O*, DFT's layers rebuild the face or react, so their saturation is unsure, and a real face may go on reacting.", "rev-vdW-DF2": 0.0, "r²SCAN+rVV10": 0.0, "optB88-vdW": 0.0, "RPBE": 0.0}, {"member": "MoOCl4", "note": "In the model all sites are alike, and each fragment and top has the best place that was found, so on this face every site can act as the step's edge, and the terraces have no paths of their own. Up to 400 °C the film is etched as MoOCl3 in only some functionals (225 to 400 °C in RPBE), so that may be their error. Up to 400 °C the film is etched as MoO2Cl2 in only some functionals (200 °C in RPBE), so that may be their error. Near or below the simulated amounts of O*, DFT's layers rebuild the face or react, so their saturation is unsure, and a real face may go on reacting.", "rev-vdW-DF2": 0.0, "r²SCAN+rVV10": 0.0, "optB88-vdW": 0.0, "RPBE": 0.0}]}]}